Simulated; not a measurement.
{"series": "Local modes of N_O–Si_Hf in polar orthorhombic HfO₂, by charge", "what_changes": "the charge", "about": "These values are gathered from the members' own records, and the series may have further members that aren't given here. A pair of members is compared in the methods that have both. The methods disagree on it if two put it in opposite orders, each by more than any stated margin, and it's otherwise too close to tell if one is within that margin. Signs are counted likewise. A percentage is null where the mean size is within the margin. Agreement between methods doesn't show that they're right.", "quantities": [{"quantity": "the harmonic wavenumber of the highest local vibrational mode of the defect's light atoms and their neighbours, in cm⁻¹", "methods_and_checks": ["Plane-wave PAW DFT in VASP, by finite displacements, in cells of 64 to 224 sites. Each method relaxes the defect itself, on one fixed lattice. A mode counts as local only outside the host's phonon bands, so a defect with none may still vibrate faster than one whose mode lies in a gap between them. Another method's value is for the mode that is highest in r²SCAN, though it may not be that method's own highest. It's r²SCAN's value times their ratio, which may be from a smaller cell or fewer k-points. A small v is a vacancy. For modes of heavier atoms, r²SCAN passed a check against 45 measured lines in semiconductors, with none in an oxide. It found no mode for one. Its harmonic values of the rest were 2.0% off on average and 9% at worst, and its changes between defects in one host were 8% off, with the right sign in 269 of the 270 that were over 3%. HSE06 was about 2% off, and PBEsol and RPBE 3 to 4% too low."], "members": [{"member": "-1", "note": "In r²SCAN it lies 12% above the host's phonon bands. The light atom with the largest share is N (33%), which is nearest to Si at 1.76 Å and Hf at 2.16 Å. Its form may be metastable in r²SCAN.", "r²SCAN": 883.0, "HSE06": 888.0, "PBEsol": 850.0, "RPBE": 858.0}, {"member": "+1", "note": "In r²SCAN it lies 17% above the host's phonon bands. The light atom with the largest share is N (41%), which is nearest to O at 1.55 Å and Si at 1.73 Å.", "r²SCAN": 921.0, "HSE06": 933.0, "PBEsol": 897.0, "RPBE": 918.0}, {"member": "+3", "note": "In r²SCAN it lies 22% above the host's phonon bands. The light atom with the largest share is N (62%), which is nearest to O at 1.46 Å and O at 1.47 Å.", "r²SCAN": 958.0, "HSE06": 1023.0, "PBEsol": 947.0, "RPBE": 927.0}], "agreement": {"margin": 10.0, "all methods": {"on_each_member's_sign": {"agree": 3, "disagree": 0}, "on_each_pair's_order": {"agree": 2, "disagree": 0, "too_close_to_tell": 1}}, "HSE06 against r²SCAN": {"on_each_member's_sign": {"agree": 3, "disagree": 0}, "on_each_pair's_order": {"agree": 3, "disagree": 0}, "mean_difference": 27.3, "mean_absolute_difference_as_percent_of_the_mean_size": 3.0, "mean_absolute_difference_in_changes_between_members_as_percent_of_their_mean_size": 80.0}, "PBEsol against r²SCAN": {"on_each_member's_sign": {"agree": 3, "disagree": 0}, "on_each_pair's_order": {"agree": 3, "disagree": 0}, "mean_difference": -22.7, "mean_absolute_difference_as_percent_of_the_mean_size": 2.5, "mean_absolute_difference_in_changes_between_members_as_percent_of_their_mean_size": 29.3}, "RPBE against r²SCAN": {"on_each_member's_sign": {"agree": 3, "disagree": 0}, "on_each_pair's_order": {"agree": 2, "disagree": 0, "too_close_to_tell": 1}, "mean_difference": -19.7, "mean_absolute_difference_as_percent_of_the_mean_size": 2.1, "mean_absolute_difference_in_changes_between_members_as_percent_of_their_mean_size": 37.3}}}]}